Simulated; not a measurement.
{"series": "Paramagnetic pairs with Sn on a site of Ga in β-Ga₂O₃, at the charge +1", "what_changes": "its partner (a small v is a vacancy)", "about": "These values are gathered from the members' own records, and the series may have further members that aren't given here. A pair of members is compared in the methods that have both. The methods disagree on it if two put it in opposite orders, each by more than any stated margin, and it's otherwise too close to tell if one is within that margin. Signs are counted likewise. A percentage is null where the mean size is within the margin. Agreement between methods doesn't show that they're right.", "quantities": [{"quantity": "the principal hyperfine coupling of ⁶⁹Ga, for the shell and along the axis where it's largest in HSE06, in MHz", "methods_and_checks": ["These are calculated by DFT in VASP, in HSE06, a dielectric-dependent PBE0, r²SCAN and PBEsol, all at HSE06's static structure, with no spin–orbit coupling. Even in the hybrids, a small isotropic part can be off by tens of per cent or more for that reason, as each record's tests on radicals show. Each cell has one k-point. For the same spin density a coupling goes as 1/S. Against measured couplings, HSE06's median error in size was 7% for nuclei other than transition-metal guests' own, which passed our check, and 39% for those, which missed it: d³ and d⁵ ions were too small, and the d⁷ and d⁸ ions of Co, Ni and Cu too large."], "members": [{"member": "Be_Ga, S = 1/2", "note": "on site 1 of Ga's 2 kinds (4 O at a mean 1.84 Å in the crystal) and site 2 of Ga's 2 kinds (6 O at a mean 2.00 Å in the crystal)", "HSE06": -49.8, "DD-PBE0": -49.3, "r²SCAN": -51.1, "PBEsol": -54.0}, {"member": "Ca_Ga, S = 1/2", "note": "on site 2 of Ga's 2 kinds (6 O at a mean 2.00 Å in the crystal) and site 2 of Ga's 2 kinds (6 O at a mean 2.00 Å in the crystal)", "HSE06": -77.4, "DD-PBE0": -76.9, "r²SCAN": -77.1, "PBEsol": -56.3}, {"member": "Fe_Ga, S = 5/2", "note": "on site 2 of Ga's 2 kinds (6 O at a mean 2.00 Å in the crystal) and site 2 of Ga's 2 kinds (6 O at a mean 2.00 Å in the crystal)", "HSE06": 6.45, "DD-PBE0": 6.32, "r²SCAN": 7.83, "PBEsol": 10.7}, {"member": "Li_Ga, S = 1", "note": "on site 1 of Ga's 2 kinds (4 O at a mean 1.84 Å in the crystal) and site 2 of Ga's 2 kinds (6 O at a mean 2.00 Å in the crystal)", "HSE06": -41.5, "DD-PBE0": -41.3, "r²SCAN": -42.3, "PBEsol": -37.3}, {"member": "Mg_Ga, S = 1/2", "note": "on site 2 of Ga's 2 kinds (6 O at a mean 2.00 Å in the crystal) and site 2 of Ga's 2 kinds (6 O at a mean 2.00 Å in the crystal)", "HSE06": -78.7, "DD-PBE0": -78.3, "r²SCAN": -78.4, "PBEsol": -59.4}, {"member": "N_O, S = 1/2", "note": "on site 2 of Ga's 2 kinds (6 O at a mean 2.00 Å in the crystal) and site 3 of O's 3 kinds (3 Ga at a mean 1.87 Å in the crystal)", "HSE06": -110.0, "DD-PBE0": -110.0, "r²SCAN": -116.0, "PBEsol": -98.7}, {"member": "Ti_Ga, S = 1/2", "note": "on site 2 of Ga's 2 kinds (6 O at a mean 2.00 Å in the crystal) and site 2 of Ga's 2 kinds (6 O at a mean 2.00 Å in the crystal); the PAW file's error in its metal's a is large. In PBEsol this coupling differs between the one k-point and a mesh by 22% of the larger.", "HSE06": 131.0, "DD-PBE0": 127.0, "r²SCAN": 214.0, "PBEsol": 296.0}, {"member": "Zn_Ga, S = 1/2", "note": "on site 1 of Ga's 2 kinds (4 O at a mean 1.84 Å in the crystal) and site 2 of Ga's 2 kinds (6 O at a mean 2.00 Å in the crystal)", "HSE06": -51.6, "DD-PBE0": -51.1, "r²SCAN": -51.7, "PBEsol": -50.5}], "agreement": {"margin": 1.0, "all methods": {"on_each_member's_sign": {"agree": 8, "disagree": 0}, "on_each_pair's_order": {"agree": 27, "disagree": 1}}, "DD-PBE0 against HSE06": {"on_each_member's_sign": {"agree": 8, "disagree": 0}, "on_each_pair's_order": {"agree": 28, "disagree": 0}, "mean_difference": -0.254, "mean_absolute_difference_as_percent_of_the_mean_size": 1.1, "mean_absolute_difference_in_changes_between_members_as_percent_of_their_mean_size": 1.6}, "r²SCAN against HSE06": {"on_each_member's_sign": {"agree": 8, "disagree": 0}, "on_each_pair's_order": {"agree": 27, "disagree": 0, "too_close_to_tell": 1}, "mean_difference": 9.6, "mean_absolute_difference_as_percent_of_the_mean_size": 17.1, "mean_absolute_difference_in_changes_between_members_as_percent_of_their_mean_size": 28.8}, "PBEsol against HSE06": {"on_each_member's_sign": {"agree": 8, "disagree": 0}, "on_each_pair's_order": {"agree": 27, "disagree": 1}, "mean_difference": 27.8, "mean_absolute_difference_as_percent_of_the_mean_size": 42.2, "mean_absolute_difference_in_changes_between_members_as_percent_of_their_mean_size": 60.2}}}, {"quantity": "the principal hyperfine coupling of ¹⁷O, for the shell and along the axis where it's largest in HSE06, in MHz", "methods_and_checks": ["These are calculated by DFT in VASP, in HSE06, a dielectric-dependent PBE0, r²SCAN and PBEsol, all at HSE06's static structure, with no spin–orbit coupling. Even in the hybrids, a small isotropic part can be off by tens of per cent or more for that reason, as each record's tests on radicals show. Each cell has one k-point. For the same spin density a coupling goes as 1/S. Against measured couplings, HSE06's median error in size was 7% for nuclei other than transition-metal guests' own, which passed our check, and 39% for those, which missed it: d³ and d⁵ ions were too small, and the d⁷ and d⁸ ions of Co, Ni and Cu too large."], "members": [{"member": "Be_Ga, S = 1/2", "note": "on site 1 of Ga's 2 kinds (4 O at a mean 1.84 Å in the crystal) and site 2 of Ga's 2 kinds (6 O at a mean 2.00 Å in the crystal)", "HSE06": -317.0, "DD-PBE0": -321.0, "r²SCAN": -349.0, "PBEsol": -218.0}, {"member": "Ca_Ga, S = 1/2", "note": "on site 2 of Ga's 2 kinds (6 O at a mean 2.00 Å in the crystal) and site 2 of Ga's 2 kinds (6 O at a mean 2.00 Å in the crystal)", "HSE06": -306.0, "DD-PBE0": -311.0, "r²SCAN": -302.0, "PBEsol": -174.0}, {"member": "Fe_Ga, S = 5/2", "note": "on site 2 of Ga's 2 kinds (6 O at a mean 2.00 Å in the crystal) and site 2 of Ga's 2 kinds (6 O at a mean 2.00 Å in the crystal)", "HSE06": -20.3, "DD-PBE0": -20.3, "r²SCAN": -22.5, "PBEsol": -20.1}, {"member": "Li_Ga, S = 1", "note": "on site 1 of Ga's 2 kinds (4 O at a mean 1.84 Å in the crystal) and site 2 of Ga's 2 kinds (6 O at a mean 2.00 Å in the crystal)", "HSE06": -156.0, "DD-PBE0": -159.0, "r²SCAN": -166.0, "PBEsol": -110.0}, {"member": "Mg_Ga, S = 1/2", "note": "on site 2 of Ga's 2 kinds (6 O at a mean 2.00 Å in the crystal) and site 2 of Ga's 2 kinds (6 O at a mean 2.00 Å in the crystal)", "HSE06": -311.0, "DD-PBE0": -315.0, "r²SCAN": -307.0, "PBEsol": -175.0}, {"member": "N_O, S = 1/2", "note": "on site 2 of Ga's 2 kinds (6 O at a mean 2.00 Å in the crystal) and site 3 of O's 3 kinds (3 Ga at a mean 1.87 Å in the crystal)", "HSE06": -44.2, "DD-PBE0": -43.9, "r²SCAN": -51.2, "PBEsol": -52.1}, {"member": "Ti_Ga, S = 1/2", "note": "on site 2 of Ga's 2 kinds (6 O at a mean 2.00 Å in the crystal) and site 2 of Ga's 2 kinds (6 O at a mean 2.00 Å in the crystal); the PAW file's error in its metal's a is large", "HSE06": 8.9, "DD-PBE0": 8.76, "r²SCAN": 5.88, "PBEsol": 4.93}, {"member": "Zn_Ga, S = 1/2", "note": "on site 1 of Ga's 2 kinds (4 O at a mean 1.84 Å in the crystal) and site 2 of Ga's 2 kinds (6 O at a mean 2.00 Å in the crystal)", "HSE06": -309.0, "DD-PBE0": -313.0, "r²SCAN": -318.0, "PBEsol": -185.0}], "agreement": {"margin": 1.0, "all methods": {"on_each_member's_sign": {"agree": 8, "disagree": 0}, "on_each_pair's_order": {"agree": 26, "disagree": 1, "too_close_to_tell": 1}}, "DD-PBE0 against HSE06": {"on_each_member's_sign": {"agree": 8, "disagree": 0}, "on_each_pair's_order": {"agree": 28, "disagree": 0}, "mean_difference": -2.48, "mean_absolute_difference_as_percent_of_the_mean_size": 1.4, "mean_absolute_difference_in_changes_between_members_as_percent_of_their_mean_size": 1.5}, "r²SCAN against HSE06": {"on_each_member's_sign": {"agree": 8, "disagree": 0}, "on_each_pair's_order": {"agree": 27, "disagree": 1}, "mean_difference": -6.9, "mean_absolute_difference_as_percent_of_the_mean_size": 4.8, "mean_absolute_difference_in_changes_between_members_as_percent_of_their_mean_size": 7.4}, "PBEsol against HSE06": {"on_each_member's_sign": {"agree": 8, "disagree": 0}, "on_each_pair's_order": {"agree": 26, "disagree": 1, "too_close_to_tell": 1}, "mean_difference": 65.7, "mean_absolute_difference_as_percent_of_the_mean_size": 37.3, "mean_absolute_difference_in_changes_between_members_as_percent_of_their_mean_size": 45.1}}}]}